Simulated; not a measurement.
{"title": "Electromigration barriers: the Al vacancy in Al3Ir", "crystal": {"formula": "Al3Ir", "structure": "space group P6_3/mmc", "space group": "P6_3/mmc (194)", "r²SCAN conventional cell's edges in Å, and its angles": [4.272, 4.272, 7.746, 90.0, 90.0, 120.0]}, "method": "Plane-wave PAW DFT in our DFT code, in a periodic cell of 144 sites, at the perfect crystal's lattice at 0 K, with no spin–orbit coupling or zero-point energy. The learned potential PET-MAD proposed the starting structures, and gives none of the values. Structures and vibrations are r²SCAN's, without spin, with 0.25 eV of Gaussian smearing and k-points about 0.25 Å⁻¹ apart. Energies are single points on an interpolated mesh that is three times as fine, extrapolated from 0.15 eV of smearing to none, each with a search for lower electronic and magnetic states at 0.41 Å⁻¹. PBEsol and RPBE take those structures, scaled to their own volumes of the crystal. The smooth cutoff's middle is 570 eV in r²SCAN and 360 eV in the others. Each energy is corrected to zero pressure, by r²SCAN's stress and bulk modulus. The vibrations of form 2 were run separately, in 9 minutes on an H100, and aren't among its listed runs.", "lab_check": "This method missed its lab check. The main method differed from the measured values of 12 energies of vacancies' formation and migration by 12% on average; 5 elements' activation energies of self-diffusion by 3% on average; 5 elements' diffusion coefficients at high temperatures by a factor of 6.9 on average (all too low); 7 tracers' activation energies in compounds by 27% on average (5 too high); and 4 tracers' diffusion coefficients in compounds by a factor of 110 on average (all too low). Those are in Al, Co, Cu, Mo, MoSi2, Ni2Si, Ni3Al, NiAl, TiAl and W, and we found no firm value for Ru, Rh or Ir. Only the compounds' tracers were outside our limits. Compounds were taken as exactly stoichiometric, though a slight excess of one element can move their energies by more than these misses.", "our_tests": "In r²SCAN, in five or six crystals of high symmetry, cells of over twice the size moved 24 single defects' formation energies by 2% on average (0.13 eV at most), and 10 vacancies' barriers by 2% (0.08 eV). One of those cells' 9 searches for an interstitial missed its lowest form, by 0.2 eV. Denser k-points moved such energies by under 1% on average, and prefactors by up to threefold. A second search, on another potential, repeated 20 of 20 defects' barriers, and VASP's single points differed on 13 by under 1% on average (0.04 eV at most). A search can still miss a lower form or route. ", "about": "As this defect travels it carries 1 Al atom the other way. A migration barrier is the highest saddle of the lowest route found on which the defect advances without end, over the lowest form that has the same atoms, which needn't lie on that route. How much it carries depends on its number too, so the activation energy adds its formation energy, with atoms taken from or given to the bulk. That is an effective energy at 300 °C, with the chemical potentials that the bulk's single defects set at the exact composition. Rates are from classical harmonic transition-state theory, with the forms in equilibrium with each other, and are poor for barriers under about 0.15 eV. All methods use r²SCAN's vibrations of all the free atoms, in which any mode under 1.0 THz counts as that, but for a saddle's unstable one. Diffusion is that of a walk on the listed hops. A hop with no prefactor of its own takes that of r²SCAN's limiting one, and a form with no vibrations of its own takes the entropy of r²SCAN's lowest. The walk's count of parallel paths can be threefold off. The temperatures stand for a working chip, an accelerated test and the hottest step in making its wiring, at zero pressure. The current's force isn't calculated here. Lengths are in Å, volumes in Å³, charges in e and moments in μB. Directions have three indices. Bader charges are rough, and are left out where the program found their basins unstable.", "search": {"about": "The potential tried hops of near atoms of either element into an empty site, and of two in a chain where one alone fell back. The defect had to stay within about 5 Å across, with at most three further misplaced atoms or empty sites. It sought no saddle over 7 eV. r²SCAN screened the likely hops by single points, and refined the lowest routes by climbing-image elastic bands.", "on the potential": {"forms": 18, "elastic bands": 94}, "in r²SCAN": {"single points": 15, "relaxations": 3, "elastic bands": 3}}, "supercell": [[6.4076, -11.0984, 0.0], [-12.8153, 0.0, 0.0], [0.0, 0.0, -15.4911]], "perfect crystal, in r²SCAN": {"Al": {"mean Bader charge": 1.98, "mean Bader volume": 6.33}, "Ir": {"mean Bader charge": -5.96, "mean Bader volume": 42.2}}, "forms, with energies over each method's lowest": [{"form": 1, "energy, eV": {"r²SCAN": 0.0, "PBEsol": 0.0, "RPBE": 0.0}, "in r²SCAN": {"parts": [{"part": "Al vacancy", "site's multiplicity and symmetry": "4, 3m.", "neighbours": {"Al": "3 at 2.21, 1 at 2.40, 3 at 2.56", "Ir": "1 at 2.67, 3 at 2.94"}, "neighbours in the perfect cell": {"Ir": "1 at 2.55, 3 at 2.80", "Al": "1 at 2.64, 3 at 2.76, 3 at 2.80"}, "neighbours' mean Bader charges": {"Al": 1.82, "Ir": -6.25}}], "structure": {"elements, in order": "Al107Ir36", "positions": [[-4.2707, -7.4234, -5.6383], [-4.272, -7.2901, -2.2553], [-2.1591, -6.1525, -7.0041], [-2.5657, -5.9151, -4.2409], [-4.2692, -4.9322, -0.8567], [-4.2718, -7.3995, -13.563], [-4.2717, -7.3956, -9.6652], [-4.2717, -4.9325, -11.0065], [-2.1856, -6.1373, -14.8607], [-2.1283, -6.17, -12.2342], [-4.2713, -4.9324, -8.3821], [-6.428, -3.687, -5.6484], [-6.315, -3.7528, -2.2477], [-6.3328, -1.2536, -3.2955], [-4.2695, -2.4922, -7.0058], [-4.271, -2.9592, -4.244], [-6.4, -1.3115, -0.6512], [-6.4082, -3.6991, -13.5633], [-6.4046, -3.7012, -9.6657], [-6.4141, -1.2308, -10.991], [-4.2719, -2.5238, -14.8612], [-4.2719, -2.4574, -12.2347], [-6.3726, -1.2418, -8.3561], [-8.5663, -0.014, -5.8281], [-8.5229, 0.0121, -1.9567], [-2.117, -8.556, -3.2969], [0.0042, -9.8628, -7.1159], [-0.0181, -9.8753, -4.4984], [-2.2019, -8.5853, -0.6523], [-8.5474, -0.0022, -13.5488], [-8.5392, 0.0024, -9.6615], [-2.1373, -8.6389, -10.9913], [-0.0378, -9.886, -14.9006], [0.0069, -9.8613, -12.2553], [-2.1253, -8.5974, -8.3565], [-0.0441, -7.374, -5.7374], [0.0364, -7.4202, -1.9029], [-0.0559, -4.9886, -3.2968], [2.1358, -6.1707, -7.1158], [2.1363, -6.1461, -4.4984], [-0.0744, -4.8985, -0.6526], [-0.0046, -7.3961, -13.5883], [0.0028, -7.4006, -9.6887], [0.0054, -4.9279, -10.9912], [2.1348, -6.1222, -14.9007], [2.1362, -6.1738, -12.2553], [-0.0248, -4.9594, -8.3564], [-2.1142, -3.6873, -5.6369], [-2.23, -3.7534, -2.2603], [-2.2116, -1.2536, -3.2967], [-0.0373, -2.4887, -7.1198], [-0.0071, -2.4706, -4.4727], [-2.1433, -1.3142, -0.6526], [-2.1354, -3.6991, -13.5633], [-2.1383, -3.7009, -9.6651], [-2.1298, -1.2311, -10.9914], [0.0026, -2.4649, -14.8847], [-0.0063, -2.4698, -12.2455], [-2.1697, -1.2407, -8.3567], [-4.2724, -0.0502, -5.7373], [-4.2716, 0.0417, -1.9034], [2.1357, -8.6325, -3.262], [4.267, -9.8625, -7.1157], [4.2896, -9.8747, -4.4985], [2.1365, -8.632, -0.6065], [-4.2717, -0.0051, -13.589], [-4.2718, 0.0032, -9.6883], [2.1358, -8.6322, -10.9953], [4.3098, -9.8874, -14.9011], [4.265, -9.861, -12.2555], [2.1359, -8.6319, -8.3525], [4.3155, -7.3735, -5.7375], [4.236, -7.42, -1.9049], [-8.488, -4.9873, -3.2956], [-6.384, -6.1549, -7.0058], [-5.9803, -5.9174, -4.2441], [-8.4717, -4.9004, -0.6514], [4.2763, -7.3963, -13.5897], [4.269, -7.4005, -9.6889], [-8.5487, -4.9281, -10.9911], [-6.3571, -6.1367, -14.8616], [-6.4155, -6.1699, -12.2349], [-8.5183, -4.9591, -8.3561], [2.1363, -3.6741, -5.8274], [2.1358, -3.7237, -1.9565], [-10.6792, -1.2342, -3.253], [-8.5084, -2.487, -7.1212], [-8.5358, -2.4709, -4.4742], [-10.6798, -1.2329, -0.646], [2.1359, -3.6948, -13.5486], [2.136, -3.7046, -9.6613], [-10.679, -1.2336, -10.9965], [-8.546, -2.4649, -14.885], [-8.5369, -2.47, -12.2457], [-10.6809, -1.2327, -8.3532], [0.0221, -0.0131, -5.8287], [-0.0209, 0.0122, -1.9572], [-6.4263, -8.556, -3.2969], [-4.2714, -9.8219, -7.1205], [-4.2719, -9.859, -4.4737], [-6.342, -8.5853, -0.6525], [0.004, -0.0022, -13.5491], [-0.0044, 0.0027, -9.6633], [-6.4062, -8.6381, -10.9916], [-4.2718, -9.8678, -14.8848], [-4.2718, -9.8582, -12.2456], [-6.4181, -8.5987, -8.3569], [-4.2728, -4.9325, -5.9274], [-2.0418, -6.2202, -1.8431], [-4.2716, -4.9325, -13.5603], [-2.1283, -6.17, -9.6761], [-6.4512, -1.1918, -5.8411], [-4.2727, -2.358, -1.8437], [-6.417, -1.2317, -13.5441], [-4.2714, -2.4577, -9.6766], [-2.1211, -8.6922, -5.8419], [0.0132, -9.858, -1.9417], [-2.1394, -8.6407, -13.5445], [0.0056, -9.862, -9.6946], [0.0585, -4.9164, -5.8415], [2.1362, -6.181, -1.9419], [0.0058, -4.925, -13.5445], [2.1359, -6.1724, -9.6945], [-2.0934, -1.1911, -5.8414], [0.0025, -2.4648, -1.9362], [-2.1265, -1.2318, -13.5446], [0.0012, -2.4656, -9.6938], [2.136, -8.632, -5.8067], [4.2585, -9.8577, -1.9421], [2.1358, -8.632, -13.5458], [4.266, -9.862, -9.6945], [-8.6003, -4.9158, -5.841], [-6.5015, -6.2192, -1.8441], [-8.5494, -4.9252, -13.5442], [-6.4149, -6.1703, -9.677], [-10.68, -1.2339, -5.8136], [-8.5452, -2.4653, -1.9369], [-10.6794, -1.2331, -13.567], [-8.5442, -2.4659, -9.6942], [-6.422, -8.6903, -5.8417], [-4.2718, -9.8674, -1.9366], [-6.4041, -8.6407, -13.5446], [-4.2718, -9.8662, -9.6941]]}}}, {"form": 2, "energy, eV": {"r²SCAN": 0.03, "PBEsol": 0.02, "RPBE": 0.01}, "in r²SCAN": {"parts": [{"part": "Al vacancy", "site's multiplicity and symmetry": "4, 3m."}], "other atoms far off any site, with that distance": [["Al", 1.38]], "its vibrations' entropy over form 1's, with thermal expansion, in k": -2.3, "its share of these defects at 300 °C": 0.07}}], "hops, with energies likewise": [{"hop": 1, "from form": 1, "to form": 2, "moves": ["Al goes 0.83 Å, from Al's site to off the sites"], "saddle, eV": {"r²SCAN": 0.03, "PBEsol": 0.01, "RPBE": 0.01}, "r²SCAN Vineyard prefactor from form 1, THz": 1.2}, {"hop": 2, "from form": 1, "to form": 1, "moves": ["Al goes 2.16 Å along about ⟨001⟩, from Al's site to Al's site"], "saddle, eV": {"r²SCAN": 0.67, "PBEsol": 0.57, "RPBE": 0.58}, "r²SCAN Vineyard prefactor from form 1, THz": 0.12}], "directions": {"in the basal plane": {"the hops in one period of r²SCAN's route, each in some orientation and sense": [1, 1, 1, 1], "limiting hop": {"r²SCAN": 1, "PBEsol": 1, "RPBE": 1}, "migration barrier, eV": {"r²SCAN": 0.03, "PBEsol": 0.01, "RPBE": 0.01, "spread": "0.02 eV"}, "r²SCAN migration volume": 0.0, "rates": {"r²SCAN unstable mode, i THz": 1.6, "r²SCAN Vineyard prefactor from form 1, in the fixed cell, THz": 1.2, "prefactor with thermal expansion, as used, THz": 1.2, "log10 of the passages over one such saddle each way, per second, over the number of defects in the lowest form": {"100 °C": {"r²SCAN": 11.7, "PBEsol": 12.0, "RPBE": 11.9, "spread": 0.3}, "300 °C": {"r²SCAN": 11.8, "PBEsol": 12.0, "RPBE": 12.0, "spread": 0.2}, "400 °C": {"r²SCAN": 11.9, "PBEsol": 12.1, "RPBE": 12.0, "spread": 0.2}}}, "log10 of the defect's own diffusion coefficient at 300 °C, in cm²/s": {"r²SCAN": -3.8, "PBEsol": -3.6, "RPBE": -3.7}, "limiting saddle, in r²SCAN": {"moving atoms": [{"element": "Al", "off the straight line": 0.0, "neighbours": {"Ir": "1 at 2.46, 1 at 2.57", "Al": "2 at 2.65, 1 at 2.84, 2 at 2.86, 2 at 2.90"}, "Bader charge": 1.74, "Bader volume": 8.0}], "structure": {"elements, in order": "Al107Ir36", "positions": [[-4.2876, -7.4261, -5.6224], [-4.2607, -7.291, -2.2774], [-2.1678, -6.1709, -7.0247], [-2.5169, -5.9762, -4.2806], [-4.2926, -4.9445, -0.857], [-4.2689, -7.3982, -13.566], [-4.2716, -7.3968, -9.6671], [-4.2682, -4.9305, -11.0066], [-2.1845, -6.1268, -14.865], [-2.126, -6.1728, -12.237], [-4.2802, -4.9374, -8.3812], [-6.4392, -3.6995, -5.6226], [-6.3088, -3.7439, -2.2775], [-6.3515, -1.2418, -3.2878], [-4.2922, -2.4912, -7.0245], [-4.2987, -2.8923, -4.28], [-6.3925, -1.3188, -0.6482], [-6.4056, -3.6973, -13.5659], [-6.4058, -3.7003, -9.6671], [-6.4122, -1.231, -10.9917], [-4.2623, -2.5278, -14.865], [-4.2729, -2.4542, -12.237], [-6.382, -1.2371, -8.3563], [-8.5602, -0.0096, -5.8218], [-8.5231, 0.0118, -1.9411], [-2.1153, -8.5791, -3.2878], [0.0072, -9.8611, -7.1127], [-0.0075, -9.8695, -4.4981], [-2.2025, -8.5761, -0.6481], [-8.5464, -0.0016, -13.5452], [-8.5382, 0.0031, -9.6672], [-2.1363, -8.637, -10.9917], [-0.0403, -9.8884, -14.9], [0.0102, -9.8593, -12.2534], [-2.1264, -8.6079, -8.3563], [-0.0374, -7.3688, -5.7428], [0.0353, -7.4211, -1.9094], [-0.0527, -4.9816, -3.2833], [2.1414, -6.1705, -7.1155], [2.1381, -6.1407, -4.4954], [-0.0446, -4.9136, -0.6411], [-0.0017, -7.3954, -13.592], [0.0032, -7.4006, -9.6888], [0.0039, -4.927, -10.9892], [2.1532, -6.1269, -14.8967], [2.133, -6.1712, -12.2528], [-0.0246, -4.96, -8.3538], [-2.1215, -3.6909, -5.7271], [-2.2151, -3.7452, -2.1396], [-2.205, -1.2545, -3.2835], [-0.0235, -2.4798, -7.1282], [-0.0101, -2.4721, -4.4808], [-2.1417, -1.2813, -0.6411], [-2.1334, -3.698, -13.5527], [-2.1409, -3.7023, -9.6633], [-2.129, -1.2326, -10.9893], [-0.0006, -2.4666, -14.8843], [-0.0029, -2.468, -12.2449], [-2.172, -1.2408, -8.3539], [-4.2644, -0.0474, -5.7427], [-4.2733, 0.0417, -1.9093], [2.1443, -8.6273, -3.2601], [4.2705, -9.8582, -7.1156], [4.2947, -9.8758, -4.4955], [2.1325, -8.6341, -0.6055], [-4.2696, -0.0032, -13.5921], [-4.2716, 0.0036, -9.6889], [2.1391, -8.6302, -10.9943], [4.3141, -9.8697, -14.8967], [4.2656, -9.865, -12.2528], [2.1371, -8.6314, -8.3518], [4.3182, -7.3722, -5.7261], [4.2378, -7.4185, -1.894], [-8.4673, -4.9977, -3.3073], [-6.3875, -6.1542, -6.9843], [-5.8978, -5.871, -4.1974], [-8.4632, -4.89, -0.6577], [4.2802, -7.3941, -13.5757], [4.27, -7.3999, -9.6842], [-8.5489, -4.9288, -10.991], [-6.3644, -6.1408, -14.8549], [-6.4095, -6.1668, -12.2298], [-8.5153, -4.9588, -8.3575], [2.1274, -3.6726, -5.8276], [2.1418, -3.7219, -1.9617], [-10.677, -1.2318, -3.2524], [-8.5076, -2.4914, -7.1158], [-8.5406, -2.4752, -4.4701], [-10.6804, -1.2337, -0.6436], [2.1373, -3.6944, -13.5492], [2.1361, -3.7039, -9.6601], [-10.6793, -1.2331, -10.996], [-8.5454, -2.4617, -14.8828], [-8.5356, -2.4706, -12.2439], [-10.6709, -1.2282, -8.3535], [0.0192, -0.0208, -5.8277], [-0.0165, 0.0163, -1.9618], [-6.4259, -8.5334, -3.3074], [-4.2755, -9.8215, -7.1159], [-4.278, -9.8583, -4.4702], [-6.3305, -8.5838, -0.6577], [0.0051, -0.0014, -13.5491], [-0.0037, 0.0024, -9.6601], [-6.4071, -8.6387, -10.9911], [-4.2687, -9.8691, -14.8828], [-4.2715, -9.8562, -12.2439], [-6.4163, -8.5946, -8.3575], [-4.2542, -4.9226, -5.9236], [-2.0342, -6.206, -1.852], [-4.2702, -4.9317, -13.5611], [-2.1287, -6.1727, -9.6788], [-6.4381, -1.1963, -5.8341], [-4.2557, -2.3582, -1.8519], [-6.4145, -1.2301, -13.5448], [-4.2742, -2.4566, -9.6788], [-2.1192, -8.6768, -5.8341], [0.0129, -9.8578, -1.9422], [-2.1366, -8.6395, -13.5448], [0.006, -9.8618, -9.6892], [0.0426, -4.9096, -5.8336], [2.1332, -6.1797, -1.9391], [0.0077, -4.9249, -13.5416], [2.1357, -6.1719, -9.6936], [-2.0945, -1.2076, -5.8338], [-0.003, -2.468, -1.9389], [-2.1254, -1.2303, -13.5416], [-0.0005, -2.4666, -9.6943], [2.1354, -8.6323, -5.8047], [4.2583, -9.8606, -1.9391], [2.1398, -8.6298, -13.5453], [4.2664, -9.8623, -9.6937], [-8.6174, -4.915, -5.848], [-6.4963, -6.217, -1.8372], [-8.5468, -4.923, -13.5449], [-6.4133, -6.169, -9.6719], [-10.6781, -1.2325, -5.8128], [-8.5441, -2.4611, -1.9339], [-10.6789, -1.2328, -13.5652], [-8.5442, -2.4636, -9.6911], [-6.4293, -8.7049, -5.8481], [-4.2676, -9.8683, -1.9339], [-6.4009, -8.6398, -13.545], [-4.2698, -9.8671, -9.6911]]}}}, "along c": {"the hops in one period of r²SCAN's route, each in some orientation and sense": [2, 1, 1, 2, 1, 1], "limiting hop": {"r²SCAN": 2, "PBEsol": 2, "RPBE": 2}, "migration barrier, eV": {"r²SCAN": 0.67, "PBEsol": 0.57, "RPBE": 0.58, "spread": "0.10 eV, or 17% of their mean size"}, "r²SCAN migration volume": 3.0, "rates": {"r²SCAN unstable mode, i THz": 2.8, "r²SCAN Vineyard prefactor from form 1, in the fixed cell, THz": 0.12, "prefactor with thermal expansion, as used, THz": 0.36, "log10 of the passages over one such saddle each way, per second, over the number of defects in the lowest form": {"100 °C": {"r²SCAN": 2.5, "PBEsol": 3.8, "RPBE": 3.7, "spread": 1.3}, "300 °C": {"r²SCAN": 5.6, "PBEsol": 6.5, "RPBE": 6.4, "spread": 0.9}, "400 °C": {"r²SCAN": 6.5, "PBEsol": 7.3, "RPBE": 7.2, "spread": 0.8}}}, "log10 of the defect's own diffusion coefficient at 300 °C, in cm²/s": {"r²SCAN": -9.5, "PBEsol": -8.6, "RPBE": -8.7}, "limiting saddle, in r²SCAN": {"moving atoms": [{"element": "Al", "off the straight line": 0.0, "neighbours": {"Al": "3 at 2.50", "Ir": "3 at 2.54"}, "Bader charge": 2.08, "Bader volume": 6.3}], "structure": {"elements, in order": "Al107Ir36", "positions": [[-4.2717, -7.3988, -5.8229], [-4.2717, -7.4354, -1.9363], [-2.1318, -6.168, -7.1016], [-2.3374, -6.0494, -4.4274], [-4.2718, -4.9326, -1.9365], [-4.2717, -7.3988, -13.5408], [-4.2717, -7.3959, -9.6819], [-4.2716, -4.9326, -10.9858], [-2.3375, -6.0493, -14.9364], [-2.1317, -6.1682, -12.2621], [-4.2719, -4.9326, -8.3778], [-6.4076, -3.6995, -5.8231], [-6.4392, -3.6812, -1.9365], [-6.3667, -1.2395, -3.2621], [-4.2717, -2.4615, -7.1016], [-4.2719, -2.6992, -4.4274], [-6.3666, -1.2396, -0.6106], [-6.4075, -3.6995, -13.5409], [-6.405, -3.701, -9.682], [-6.4004, -1.2339, -10.9998], [-4.2716, -2.6991, -14.9364], [-4.2719, -2.4616, -12.2621], [-6.4004, -1.2341, -8.364], [-8.5503, -0.0039, -5.815], [-8.5329, 0.0061, -1.9362], [-2.121, -8.5934, -3.2621], [0.0088, -9.8602, -7.1178], [-0.011, -9.8715, -4.4909], [-2.1208, -8.5932, -0.6106], [-8.5503, -0.004, -13.5487], [-8.5403, 0.0019, -9.6817], [-2.133, -8.6254, -10.9998], [-0.0111, -9.8717, -14.8729], [0.0088, -9.8601, -12.246], [-2.1329, -8.6252, -8.364], [-0.0282, -7.3826, -5.7536], [0.0312, -7.4169, -1.9365], [-0.026, -4.9648, -3.2621], [2.1359, -6.1759, -7.1179], [2.1358, -6.153, -4.491], [-0.0261, -4.965, -0.6106], [-0.0282, -7.3826, -13.6105], [0.0029, -7.4006, -9.682], [-0.0044, -4.9384, -10.9998], [2.1359, -6.153, -14.873], [2.1358, -6.1759, -12.246], [-0.0044, -4.9385, -8.364], [-2.136, -3.6995, -5.8228], [-2.1043, -3.6812, -1.9363], [-2.177, -1.2396, -3.2621], [-0.0036, -2.4684, -7.1255], [-0.0099, -2.4719, -4.4868], [-2.1769, -1.2395, -0.6107], [-2.136, -3.6995, -13.5407], [-2.1385, -3.7009, -9.6818], [-2.1432, -1.234, -10.9998], [-0.01, -2.4721, -14.877], [-0.0035, -2.4682, -12.2383], [-2.1431, -1.2339, -8.364], [-4.2718, -0.0326, -5.7534], [-4.2718, 0.036, -1.9363], [2.136, -8.6321, -3.2607], [4.2629, -9.8601, -7.1179], [4.2829, -9.8716, -4.491], [2.1358, -8.632, -0.612], [-4.2718, -0.0326, -13.6104], [-4.2718, 0.0033, -9.6819], [2.136, -8.6321, -11.0034], [4.2827, -9.8715, -14.873], [4.263, -9.8601, -12.2461], [2.1357, -8.632, -8.3605], [4.3, -7.3826, -5.7535], [4.2406, -7.4169, -1.9363], [-8.5175, -4.965, -3.2621], [-6.4118, -6.1682, -7.1016], [-6.206, -6.0492, -4.4274], [-8.5174, -4.9649, -0.6107], [4.3, -7.3826, -13.6104], [4.2689, -7.4006, -9.6818], [-8.5392, -4.9386, -10.9998], [-6.2061, -6.0495, -14.9364], [-6.4117, -6.168, -12.2621], [-8.5391, -4.9384, -8.364], [2.1359, -3.6916, -5.8151], [2.1359, -3.7117, -1.9363], [-10.6793, -1.2332, -3.2529], [-8.5401, -2.4683, -7.1255], [-8.5335, -2.4721, -4.4868], [-10.6795, -1.2331, -0.6198], [2.1358, -3.6916, -13.5488], [2.1359, -3.7032, -9.6819], [-10.6793, -1.2331, -10.9983], [-8.5337, -2.472, -14.877], [-8.5399, -2.4685, -12.2383], [-10.6795, -1.2331, -8.3655], [0.0068, -0.0039, -5.8153], [-0.0106, 0.0061, -1.9365], [-6.4226, -8.5933, -3.2621], [-4.2716, -9.8611, -7.1255], [-4.2718, -9.8537, -4.4868], [-6.4226, -8.5934, -0.6107], [0.0068, -0.0039, -13.5488], [-0.0033, 0.0019, -9.682], [-6.4106, -8.6252, -10.9998], [-4.2717, -9.8537, -14.877], [-4.2719, -9.8611, -12.2383], [-6.4105, -8.6254, -8.364], [-4.2717, -4.9326, -5.9028], [-2.0739, -6.2015, -1.9363], [-4.2718, -4.9326, -13.4608], [-2.1255, -6.1717, -9.6819], [-6.4266, -1.2273, -5.8178], [-4.2718, -2.3948, -1.9364], [-6.4266, -1.2273, -13.5459], [-4.2718, -2.4544, -9.6819], [-2.1403, -8.6514, -5.8178], [0.0032, -9.8633, -1.9364], [-2.1402, -8.6515, -13.5459], [0.0042, -9.8628, -9.6819], [0.0145, -4.9191, -5.8179], [2.1359, -6.1695, -1.9365], [0.0146, -4.9192, -13.5459], [2.1359, -6.1705, -9.682], [-2.1169, -1.2272, -5.8179], [0.0116, -2.4596, -1.9364], [-2.117, -1.2272, -13.5459], [0.0015, -2.4654, -9.6819], [2.1358, -8.6321, -5.8037], [4.2685, -9.8633, -1.9365], [2.1359, -8.6321, -13.5602], [4.2675, -9.8628, -9.682], [-8.5581, -4.9192, -5.8179], [-6.4695, -6.2015, -1.9365], [-8.5582, -4.9191, -13.5459], [-6.418, -6.1718, -9.6819], [-10.6794, -1.2331, -5.8129], [-8.5551, -2.4596, -1.9364], [-10.6795, -1.2331, -13.5509], [-8.545, -2.4654, -9.6819], [-6.4033, -8.6514, -5.8179], [-4.2717, -9.8786, -1.9364], [-6.4033, -8.6514, -13.5459], [-4.2718, -9.867, -9.6819]]}}}}, "for reference, copper's vacancy, calculated alike": {"migration barrier, eV": {"r²SCAN": 0.81, "PBEsol": 0.82, "RPBE": 0.69}}, "doubts": ["Some of these results are doubtful; see the notes after them."], "notes_on_the_results": {"doubts": ["The crystal distorts easily: one vacancy or antisite can shift half of the bulk cell's atoms by about 0.07 Å or more, so its defects' energies and entropies may depend on the cell more than most crystals' do.", "In r²SCAN, PBEsol and RPBE one defect would take over 5% of the sites (stoichiometric) at some temperature up to 400 °C, so the dilute model gives no values there."]}, "run_times": ["r²SCAN relaxation of the crystal, and its stresses in each functional, in our DFT code (8 atoms): 67 s on 16 vCPUs (AMD EPYC).", "r²SCAN relaxation in our DFT code (144 atoms): 7 s on one H200.", "r²SCAN single point, with a search for lower electronic states, in our DFT code (144 atoms): 22 s on one H200.", "PBEsol single point, with a search for lower electronic states, in our DFT code (144 atoms): 13 s on one H200.", "RPBE single point, with a search for lower electronic states, in our DFT code (144 atoms): 13 s on one H200.", "r²SCAN vibrations in our DFT code, 2 runs (144 atoms): 16 s each on one H200.", "search for forms and paths on a learned potential (143 atoms): 1,302 s on 16 vCPUs (AMD EPYC).", "r²SCAN single points on proposed structures in our DFT code, 3 runs (143 atoms): 112 to 294 s each on 16 vCPUs (AMD EPYC).", "r²SCAN relaxation in our DFT code, 2 runs (143 atoms): 136 to 190 s each on 16 vCPUs (AMD EPYC).", "r²SCAN climbing-image elastic band in our DFT code, 2 runs (143 atoms): 2,070 to 3,000 s each on 16 vCPUs (Intel Xeon).", "r²SCAN relaxation in our DFT code (143 atoms): 10 s on one H100.", "r²SCAN climbing-image elastic band in our DFT code (143 atoms): 33 s on one H100.", "r²SCAN single point, with a search for lower electronic states, in our DFT code, 3 runs (143 atoms): 25 to 86 s each on one H100.", "PBEsol single point, with a search for lower electronic states, in our DFT code, 3 runs (143 atoms): 15 to 17 s each on one H100.", "RPBE single point, with a search for lower electronic states, in our DFT code, 3 runs (143 atoms): 15 to 24 s each on one H100.", "r²SCAN single point, with a search for lower electronic states, in our DFT code (143 atoms): 420 s on 16 vCPUs (AMD EPYC).", "PBEsol single point, with a search for lower electronic states, in our DFT code (143 atoms): 772 s on 16 vCPUs (Intel Xeon).", "RPBE single point, with a search for lower electronic states, in our DFT code (143 atoms): 159 s on 16 vCPUs (AMD EPYC).", "r²SCAN vibrations, for some of the atoms, in our DFT code, 10 runs (143 atoms): 2,485 to 8,413 s each on 16 vCPUs (AMD EPYC, Intel Xeon, Intel Xeon 6975P-C).", "r²SCAN vibrations, for some of the atoms, in our DFT code, 3 runs (143 atoms): 111 to 185 s each on one H100."]}